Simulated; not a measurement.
{"formula": "BaCm2Si2S8", "space_group": "Cc", "property": "orbital make-up of the electronic states", "method": {"name": "r²SCAN, with Löwdin's projections of the states", "program": "our DFT code", "known_error": "In our tests on 61 crystals, our DFT code and VASP agreed within 0.05 eV on a centre and 1 point on a share nine times in ten, but another choice of orbitals often changes a share by 10 to 60% of itself, and typically moves a centre by 0.1 eV, or by 0.3 for an early metal's d and 0.7 for a metal's p."}, "notes": ["Our DFT code projects the states on free atoms' orbitals, made orthogonal by Löwdin's method, and our own script averages over energy, so counts and shares are approximate.", "A shell's centre is the mean energy of the middle 80% of its filled states, over all its element's atoms, and its marks are the means around their 10% and 90% points. Its count includes its share of the bonds, so a formally empty shell has one too.", "Energies are from the valence-band top, and states are counted down to −12 eV, or −17 for Ba 5p, Cm 6d, Si 3p and S 3p. A shell may have gaps between its marks, so its centre is a mean and needn't be a level. Weight in a distant band can pull a mark far out, and the centre too.", "In reality the 5f states of Cm are much changed by spin–orbit coupling and by correlation, which are left out, so their figures are only a rough guide.", "The shares of the highest filled and the lowest empty state are means over any states that are degenerate with them. Those within 0.3 eV can differ, since a flatter band nearby can outweigh that state.", "The rest of the states lies in shells that aren't named, such as most elements' outer s, or in no orbital, as between the atoms. Most metals' empty p shells aren't projected on, so their neighbours' counts and shares take in part of that weight.", "The empty d shell of Ba is projected on for the shares, and not for the counts.", "The d shells of Ba and Cm are wide enough to take in part of the neighbours' states, so their weight in the filled states can be too high.", "These states are calculated without spin–orbit coupling, which would split Ba 5p.", "The remaining notes are on the crystal's structure and ground state.", "Nearly all the compounds of Cm from which the hull is built are copies of like elements' compounds, so a missing competing phase is likelier than usual.", "The gap in r²SCAN is typically 20 to 30% too narrow, by our tests.", "With spin–orbit coupling a gap in r²SCAN is usually too narrow, so it needn't be nearer the real one than the gap without.", "r²SCAN can choose the wrong magnetic order, or give one to a crystal that really has none."], "caution": "The crystal's structure or ground state is in some doubt; see the notes after the results.", "structure": {"cell": {"a": 15.428, "b": 9.284, "c": 10.29, "beta": 119.75}, "sites": [["Ba", "4a", 0, 0.0678, 0], ["Cm", "4a", 0.17, 0.4022, 0.5048], ["Cm", "4a", 0.3241, 0.0647, 0.0127], ["Si", "4a", 0.2409, 0.2665, 0.235], ["Si", "4a", 0.4068, 0.2254, 0.7732], ["S", "4a", 0.1689, 0.2648, 0.9959], ["S", "4a", 0.1736, 0.1426, 0.3385], ["S", "4a", 0.2328, 0.481, 0.2985], ["S", "4a", 0.2591, 0.1496, 0.7035], ["S", "4a", 0.3818, 0.1744, 0.3063], ["S", "4a", 0.3876, 0.4305, 0.6752], ["S", "4a", 0.4892, 0.2206, 0.0123], ["S", "4a", 0.4895, 0.0952, 0.7054]], "relaxed_in": "r²SCAN", "starting_structure": "a guess, made by putting other elements into another crystal's structure, with its cell estimated from like compounds, by learned potentials and a fit to DFT's volumes"}, "values": {"filled_shells": {"Ba 5p": {"electrons_per_atom": 6.0, "centre_eV": -11.9, "lower_mark_eV": -12.7, "upper_mark_eV": -11.3}, "Cm 6d": {"electrons_per_atom": 1.7, "centre_eV": null, "lower_mark_eV": null, "upper_mark_eV": -0.8}, "Cm 5f": {"electrons_per_atom": 7.1, "centre_eV": -2.54, "lower_mark_eV": -2.8, "upper_mark_eV": -1.9}, "Si 3p": {"electrons_per_atom": 2.2, "centre_eV": null, "lower_mark_eV": null, "upper_mark_eV": -2.9}, "S 3p": {"electrons_per_atom": 4.7, "centre_eV": -2.1, "lower_mark_eV": -4.6, "upper_mark_eV": -0.5}}, "shares_within_0.3_eV_of_the_valence_band_top_percent": {"S 3p": 89, "Cm 6d": 3, "Cm 5f": 2, "Ba 5d": 2, "Si 3p": 1, "the rest": 3}, "shares_within_0.3_eV_of_the_conduction_band_bottom_percent": {"Cm 5f": 95, "S 3p": 1, "Cm 6d": 1, "the rest": 2}, "shares_of_the_highest_filled_state_percent": {"S 3p": 89, "Cm 6d": 4, "Cm 5f": 3, "Ba 5d": 2, "the rest": 2}, "shares_of_the_lowest_empty_state_percent": {"Cm 5f": 91, "S 3p": 1, "Ba 5d": 1, "Cm 6d": 1, "Si 3p": 1, "the rest": 5}, "other_spins_edge_below_the_valence_band_top_eV": 0.1, "other_spins_edge_above_the_conduction_band_bottom_eV": 0.42, "top_and_bottom_have_opposite_spins": true}, "ground_state": {"method": "r²SCAN", "program": "our DFT code", "energy_above_hull_meV_per_atom": 0, "magnetic_order": "ferromagnetic", "kind_of_order_is_decided_in_this_method": false}, "notes_on_the_results": {"notes": ["Part of Cm 6d lies far down, among the s bands, which pull its lower mark down to −12.4 eV, and can pull its centre too, which comes out at −3.77 eV, so neither is given as a value.", "Part of Si 3p lies far down, among the s bands, which pull its lower mark down to −12.4 eV, and can pull its centre too, which comes out at −6.66 eV, so neither is given as a value.", "The highest energy at which Ba 5p holds most of the states is −11.18 eV, and the next band begins 4.50 eV above that.", "The remaining notes are on the crystal's structure and ground state.", "The magnetic order is undecided, since the lowest states are too close to rank with confidence."]}, "run_times": {"this_property": ["Our DFT code, r²SCAN single point with density of states, 2 runs (26 atoms, 48 k-points, 448-point k-mesh for the density of states, spin-polarised): 5.0 to 15 min each on 16 vCPUs.", "Of these, the runs added for the analysis of the shells (methods run: r²SCAN) used 4.0 vCPU-hours.", "Of these, the runs added for the analysis of the band edges (methods run: r²SCAN) used 80 vCPU-minutes.", "A calculation may also rest on runs that weren't added for it."]}}